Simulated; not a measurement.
{"material": "amorphous Si₇₉Sc₂₁ oxynitride with 28% N", "family": "silicate, aluminate and oxynitride glasses", "design": {"Al": 0, "Mg": 0, "Sr": 0, "La": 0, "Y": 0, "Sc": 21, "Ta": 0, "Ti": 0, "nitrogen": 28}, "nominal_atomic_percent": {"Si": 29.67, "Sc": 7.89, "O": 44.96, "N": 17.48}, "method": "One small cell of this glass, which a learned potential quenched from the melt. r²SCAN in the DFT code relaxed the atoms without spin, in a cell whose volume the potential had set, and HSE06 was run on the result. A gap lies between a cell's highest filled and lowest empty levels at Γ, so tail and defect states count. The formation energy is from the elements' crystals and O₂ and N₂ molecules, with no correction. The quench is many orders of magnitude faster than any real melt's, and the glass has no hydrogen or pores, so a deposited film may be denser or lighter. This composition may crystallise, unmix or lose nitrogen when it is really melted.", "check_against_measurements": "None of these values has been checked against measurements.", "atoms_in_the_cell": {"N": 14, "O": 36, "Sc": 6, "Si": 24}, "shows_crystalline_order": false, "formation_energy_ev_per_atom": -2.454, "r2scan_gap_ev": 3.134, "hse06_gap_ev": 4.33, "relaxation": {"converged": true, "steps": 8, "energy_change_ev": -0.126, "largest_force_left_ev_per_angstrom": 0.013}, "structure_from_the_learned_potential": {"cubic_cell_side_angstrom": 10.113, "positions_angstrom": {"N": [[6.879, 3.774, 5.192], [8.706, 7.377, 8.666], [3.485, 7.516, 4.956], [6.164, 7.215, 10.089], [1.72, 5.216, 5.068], [1.623, 0.277, 7.937], [0.553, 5.148, 8.601], [9.17, 4.574, 5.07], [9.82, 6.39, 3.278], [9.871, 6.23, 0.843], [3.873, 3.411, 9.509], [4.397, 5.011, 5.022], [8.655, 8.572, 1.303], [7.926, 4.388, 2.385]], "O": [[1.023, 1.548, 3.705], [3.763, 7.614, 1.333], [9.447, 1.258, 1.563], [4.622, 2.409, 4.537], [7.085, 9.553, 9.403], [3.073, 3.468, 2.228], [1.242, 8.337, 2.141], [9.931, 6.903, 6.142], [5.222, 3.369, 7.136], [5.844, 7.062, 2.798], [9.183, 9.836, 3.642], [8.079, 8.685, 6.197], [6.437, 2.003, 9.129], [6.647, 0.537, 6.996], [3.412, 0.129, 5.717], [1.134, 7.88, 9.246], [2.576, 2.556, 6.532], [8.3, 3.9, 7.647], [4.205, 1.136, 8.039], [3.529, 8.563, 8.429], [5.419, 2.636, 1.608], [8.848, 3.5, 10.093], [0.489, 2.691, 8.119], [0.388, 3.767, 2.339], [7.05, 0.673, 2.123], [8.894, 0.888, 8.394], [8.69, 2.325, 3.712], [5.663, 8.074, 6.616], [9.981, 0.969, 6.016], [4.769, 5.22, 1.164], [6.045, 9.666, 4.575], [3.307, 5.885, 7.317], [1.294, 9.206, 4.766], [3.385, 9.587, 3.104], [7.434, 6.139, 6.522], [2.521, 9.744, 0.43]], "Sc": [[4.808, 7.236, 8.249], [7.403, 2.688, 1.117], [5.321, 0.912, 3.266], [5.475, 6.913, 4.679], [2.326, 4.102, 8.021], [2.743, 3.521, 4.145]], "Si": [[5.215, 6.773, 1.327], [8.563, 7.323, 6.938], [5.237, 3.607, 5.507], [2.743, 8.793, 1.735], [0.265, 0.305, 4.596], [7.637, 8.09, 9.945], [6.57, 9.329, 6.062], [2.911, 9.06, 4.707], [9.555, 3.863, 8.709], [8.511, 10.06, 2.155], [8.07, 3.819, 3.967], [2.952, 1.025, 7.014], [0.072, 6.618, 9.309], [7.286, 0.719, 8.467], [4.221, 3.679, 1.09], [9.466, 5.091, 2.071], [3.099, 5.998, 5.652], [10.013, 2.277, 2.739], [2.164, 9.137, 9.033], [0.177, 1.14, 7.612], [4.916, 2.521, 8.515], [9.942, 7.528, 1.978], [7.961, 4.592, 6.252], [0.155, 5.861, 4.877]]}}, "structure_relaxed_by_dft": {"cubic_cell_side_angstrom": 10.113, "positions_angstrom": {"N": [[6.852, 3.799, 5.177], [8.709, 7.387, 8.662], [3.495, 7.498, 4.953], [6.171, 7.219, 10.089], [1.698, 5.216, 5.108], [1.634, 0.275, 7.954], [0.542, 5.151, 8.577], [9.141, 4.592, 5.064], [9.824, 6.381, 3.271], [9.874, 6.223, 0.828], [3.912, 3.43, 9.521], [4.349, 4.971, 5.017], [8.662, 8.566, 1.311], [7.917, 4.405, 2.37]], "O": [[0.99, 1.534, 3.693], [3.793, 7.606, 1.349], [9.43, 1.254, 1.566], [4.625, 2.396, 4.513], [7.096, 9.552, 9.395], [3.088, 3.529, 2.234], [1.268, 8.287, 2.144], [9.899, 6.904, 6.134], [5.195, 3.361, 7.131], [5.888, 7.063, 2.821], [9.174, 9.816, 3.649], [8.06, 8.696, 6.199], [6.459, 2.005, 9.126], [6.648, 0.562, 6.99], [3.421, 0.095, 5.742], [1.146, 7.872, 9.262], [2.576, 2.522, 6.54], [8.271, 3.936, 7.645], [4.226, 1.125, 8.053], [3.535, 8.563, 8.483], [5.427, 2.63, 1.63], [8.846, 3.48, 10.069], [0.47, 2.704, 8.077], [0.378, 3.756, 2.344], [7.039, 0.661, 2.115], [8.908, 0.868, 8.382], [8.65, 2.323, 3.699], [5.65, 8.102, 6.611], [9.988, 0.953, 6.008], [4.822, 5.219, 1.206], [6.069, 9.727, 4.577], [3.334, 5.887, 7.322], [1.305, 9.194, 4.765], [3.394, 9.582, 3.115], [7.405, 6.158, 6.508], [2.516, 9.742, 0.459]], "Sc": [[4.819, 7.244, 8.249], [7.401, 2.717, 1.109], [5.333, 0.924, 3.258], [5.467, 6.854, 4.666], [2.322, 4.129, 7.966], [2.744, 3.567, 4.133]], "Si": [[5.255, 6.776, 1.354], [8.544, 7.331, 6.935], [5.222, 3.582, 5.503], [2.759, 8.77, 1.744], [0.265, 0.29, 4.587], [7.641, 8.087, 9.946], [6.558, 9.349, 6.066], [2.925, 9.044, 4.711], [9.541, 3.866, 8.684], [8.503, 10.056, 2.159], [8.055, 3.837, 3.959], [2.973, 1.009, 7.03], [0.071, 6.62, 9.296], [7.299, 0.72, 8.457], [4.247, 3.694, 1.101], [9.46, 5.095, 2.065], [3.086, 5.994, 5.657], [9.986, 2.271, 2.739], [2.159, 9.139, 9.064], [0.19, 1.145, 7.604], [4.933, 2.518, 8.522], [9.955, 7.511, 1.976], [7.93, 4.61, 6.242], [0.138, 5.864, 4.873]]}}, "run_times": ["a learned potential's quench at 7 K/ps in LAMMPS, 4 melts to a run, 4 runs (397 to 402 atoms): 3,613 to 6,089 s each on 4 vCPUs (AMD EPYC, Intel Xeon).", "a learned potential's quench of 6 small cells in LAMMPS (80 atoms): 269 s on 4 vCPUs (AMD EPYC).", "r²SCAN relaxation, 6 runs (77 to 80 atoms): 16 to 42 s each on 16 vCPUs (AMD EPYC, Intel Xeon).", "r²SCAN single point, 6 runs (77 to 80 atoms): 7 to 13 s each on 16 vCPUs (AMD EPYC).", "HSE06 single point, 6 runs (77 to 80 atoms): 14 to 35 s each on 16 vCPUs (AMD EPYC)."]}